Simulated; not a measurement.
{"title": "Diffusion of Na through tetragonal Mo₂N, as an interstitial", "series": ["Guests in tetragonal Mo₂N, between the sites", "Na in conducting nitrides, between the sites"], "method": "Plane-wave PAW DFT in our DFT code, in a neutral periodic cell of the ideal crystal, of fixed size, at 0 K, with no zero-point energy or spin–orbit coupling. The learned potential PET-OMat-S 1.0 proposed starting structures, and gives none of the values. r²SCAN relaxed them with quicker settings: a 2×2×2 k-mesh, a smearing of 0.2 eV, coarser grids, larger cores for a host's late metals, and plane waves that fade out around 390 eV. r²SCAN's energies are single points at those structures, on a 6×6×6 mesh (interpolated from a coarser one) with that cutoff at 510 eV and a search for lower electronic and magnetic states, and are extrapolated from a smearing of 0.1 eV to none. PBEsol, RPBE and optB86b-vdW gave single points on the coarse mesh, with spin only where r²SCAN has moments and with those structures stretched to each one's own lattice, and take r²SCAN's correction for the mesh.", "search": "The potential found 15 forms and tried 58 paths between them. r²SCAN then made 36 relaxations, screened the saddles that could matter by single points, and made 20 climbing-image elastic bands, from bent starts. No saddle's vibrations were calculated. The search lets the guest push out a host atom that stays near, but adds no other defect to the ideal crystal. This is diffusion through the perfect lattice, while in a real film grain boundaries are often much faster.", "definitions": "The migration barrier is the highest saddle of the lowest path found on which the guest can travel without end, over the defect's lowest form. The highest saddle over the guest's own element is the solution energy plus the barrier. The guest comes from body-centred cubic Na. A relaxation volume is by how much the defect would swell the crystal at a fixed shape (which the bulk modulus also assumes), and directions are on the conventional cell's three axes.", "known_errors": "Interstitials' barriers in compounds haven't been checked against measurements. In tests, a final mesh 1.6 times as dense moved 9 barriers by 0.01 eV on average (0.4% of their size, and 0.03 eV at most), and 21 vacancies' formation energies by 0.03 eV on average (1.4% of their size, and 0.13 eV at most). Cells of twice the size moved 14 barriers by 0.09 eV on average (3.0% of their size, and 0.39 eV at most), and 12 vacancies' formation energies by 0.07 eV on average (2.3% of their size, and 0.29 eV at most). VASP in our DFT code's place moved 7 barriers by 0.01 eV on average (0.3% of their size, and 0.02 eV at most), and 4 vacancies' formation energies by 0.01 eV on average (0.3% of their size, and 0.02 eV at most). The search can miss a lower path or form. Of 53 routes that a test searched again, twice as hard and with other potentials, 4 ended with a saddle or a resting form over 0.1 eV lower, and 2 with one that much higher, by up to 23% of the barrier. ", "doubts": ["Some of these results are doubtful; see the notes after them."], "host": {"name": "tetragonal Mo₂N", "structure": "β-Mo₂N type, which is rock salt with ordered vacancies on half the nitrogen sites", "space_group": "I4_1/amd (141)", "r²SCAN lattice constants, Å": [4.254, 4.254, 7.929], "r²SCAN bulk modulus, GPa": 318, "supercell": "96 sites, at least 11.63 Å from their images", "formation energy, eV per atom": {"r²SCAN": -0.32, "PBEsol": -0.41, "RPBE": -0.14, "optB86b-vdW": -0.39}, "r²SCAN mean Bader charges, e": {"Mo": 0.79, "N": -1.57}}, "values": {"migration barrier, eV": {"r²SCAN": 0.73, "PBEsol": 0.58, "RPBE": 0.76, "optB86b-vdW": 0.62}, "solution energy, eV": {"r²SCAN": 6.27, "PBEsol": 6.65, "RPBE": 6.2, "optB86b-vdW": 6.32}, "highest saddle over the guest's own element, eV": {"r²SCAN": 7.0, "PBEsol": 7.23, "RPBE": 6.96, "optB86b-vdW": 6.95}, "directions": "That barrier is for travel in all three dimensions.", "agreement": "r²SCAN, PBEsol, RPBE and optB86b-vdW put the migration barrier from 0.58 to 0.76 eV, a spread of 25% of r²SCAN's value."}, "rates": {"about": "Each is log₁₀ of a rate in s⁻¹, as ν exp(−E/kT) with that functional's energy. ν is 3.3 THz, the frequency in a sine-shaped well of the limiting hop's r²SCAN height, length and mass. That leaves out the entropy and the number of equivalent hops, which can add two or more decades, and an error of 0.1 eV is 0.75 decades at 400 °C.", "one interstitial's passages over the highest saddle": {"100 °C": {"r²SCAN": 2.7, "PBEsol": 4.7, "RPBE": 2.3, "optB86b-vdW": 4.1}, "400 °C": {"r²SCAN": 7.1, "PBEsol": 8.2, "RPBE": 6.8, "optB86b-vdW": 7.8}, "800 °C": {"r²SCAN": 9.1, "PBEsol": 9.8, "RPBE": 9.0, "optB86b-vdW": 9.6}}}, "the lowest form, in r²SCAN": {"form": "The guest lies off the sites, 0.99 Å from the nearest. Empty or shared site: Mo (1.0 Å from the guest). An atom of Mo (2.3 Å from the guest) lies off the sites, 2.16 Å from an atom of N.", "guest's nearest atoms' distances, Å": {"N": [2.31, 2.31, 2.4, 2.83, 2.85], "Mo": [2.31, 2.4, 2.64, 2.66, 2.73]}, "guest's Bader charge, e": 0.73, "guest's Bader volume, Å³": 5.9, "guest's moment, μB": 0.0, "relaxation volume, Å³": 19.3, "atoms around the guest (x y z from it, Å)": "N 2.08 -0.96 0.29; Mo -0.03 -2.23 0.59; N -2.08 -0.97 0.29; N -0.01 -0.85 2.24; Mo -0.01 1.49 -1.88; Mo 2.31 1.18 0.51; Mo -2.32 1.18 0.51; Mo -0.01 1.21 2.45; N 2.04 1.15 -1.59; N -2.06 1.15 -1.59; Mo 2.17 -1.00 -1.81; Mo -2.19 -1.00 -1.81; Mo 2.10 -0.95 2.37; Mo -2.12 -0.94 2.37; Mo -0.01 3.35 0.18"}, "the highest saddle, in r²SCAN": {"on a hop in which": "the guest moves 1.74 Å, an atom of Mo moves 1.17 Å and an atom of Mo moves 1.17 Å", "guest's nearest atoms' distances, Å": {"Mo": [2.28, 2.29, 2.41, 2.41, 2.69, 2.7], "N": [2.35, 2.65, 2.67]}, "guest's Bader charge, e": 0.64, "guest's Bader volume, Å³": 5.9, "guest's moment, μB": 0.0, "relaxation volume, Å³": 17.4, "atoms around the guest (x y z from it, Å)": "Mo 2.24 0.44 0.01; Mo -0.46 -2.24 0.01; N 1.66 -1.67 0.00; Mo -0.43 0.64 -2.28; Mo -0.65 0.42 2.29; N 1.66 0.37 -2.03; N -0.38 -1.67 2.04; Mo -0.38 2.66 -0.13; Mo -2.67 0.37 0.14; N 1.76 2.44 0.11; N -2.45 -1.77 -0.10; N -0.37 2.45 1.96; N -2.46 0.36 -1.95; Mo 1.78 -1.76 -2.06; Mo 1.75 -1.79 2.07; N -2.47 2.46 0.00"}, "path": {"about": "Energies here are r²SCAN's with the quicker settings, over form A, which is the lowest with the final ones. These hops can be repeated without end, and each round advances the guest by 2.49 Å along [1 1 1] on average.", "forms": {"A": {"energy, eV": 0.0, "form": "The guest lies off the sites, 0.99 Å from the nearest. Empty or shared site: Mo (1.0 Å from the guest). An atom of Mo (2.3 Å from the guest) lies off the sites, 2.16 Å from an atom of N."}, "B": {"energy, eV": 0.11, "form": "The guest lies off the sites, 1.38 Å from the nearest. Empty or shared sites: Mo (1.4 Å from the guest), Mo (1.4 Å from the guest). An atom of Mo (2.2 Å from the guest) lies off the sites, 2.04 Å from an atom of N. An atom of Mo (2.2 Å from the guest) lies off the sites, 2.04 Å from an atom of N."}}, "hops": [{"from": "A", "to": "B", "in which": "the guest moves 0.69 Å and an atom of Mo moves 0.66 Å", "top, eV": 0.28}, {"from": "B", "to": "A", "in which": "the guest moves 0.69 Å and an atom of Mo moves 0.66 Å", "top, eV": 0.28}, {"from": "A", "to": "A", "in which": "the guest moves 1.74 Å, an atom of Mo moves 1.17 Å and an atom of Mo moves 1.17 Å", "top, eV": 0.73}]}, "notes_on_the_results": {"doubts": ["With the quicker settings the perfect supercell distorts by itself, and gains 0.18 eV. Its defects may distort it differently, so their energies are uncertain by about that much.", "In r²SCAN this ideal crystal would gain by forming vacancies at any chemical potentials, so a real one probably differs from it, and nothing is given for an equilibrium."]}, "run_times": ["r²SCAN relaxation of the perfect supercell, in our DFT code (96 atoms): 57 s on 16 vCPUs (AMD EPYC).", "r²SCAN single points at the full cutoff, on the fine mesh with a search for lower electronic states, and on the coarse mesh, in our DFT code, 3 runs (96 to 97 atoms): 766 to 1,569 s each on 16 vCPUs (AMD EPYC, Intel Xeon).", "single points in PBEsol, RPBE, optB86b-vdW, in our DFT code, 2 runs (96 to 97 atoms): 130 to 335 s each on 8 vCPUs (AMD EPYC, AMD EPYC 9755).", "relaxations of a reference crystal or molecule in each functional, in our DFT code, 8 runs (1 to 6 atoms): 6 to 93 s each on 8 vCPUs (AMD EPYC).", "a search for forms and paths with the learned potential PET-OMat-S 1.0, which only proposes structures (97 atoms): 1,209 s on 8 vCPUs (Intel Xeon).", "a stretch of the search for the lowest path, which is many r²SCAN relaxations and elastic bands, in our DFT code, 5 runs (97 atoms): 356 to 5,029 s each on 16 vCPUs (AMD EPYC, Intel Xeon)."]}